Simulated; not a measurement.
{"material": "P-3m1 HfSe₂(0001) on Pmc2₁ ScAlN₂(110) [wurtzite (10-10)]", "family": "junctions of semiconductors and insulators", "design": {"substrate": "ScAlN2", "film": "HfSe2", "fit": 1}, "method": "One abrupt interface between two stoichiometric slabs in vacuum, at 0 K, with the film strained to the substrate. Indices are on the axes of each space group's standard setting. Each crystal was relaxed beforehand in r²SCAN+rVV10 in VASP. The learned potential PET-MAD ranked its faces and endings, and with D3 chose the arrangement, and but for magnetic metals and some other magnets set the film's thinning and inner displacements and each slab's far face, which DFT holds as they are. r²SCAN+rVV10 in our DFT code (PAW, 480 eV, dipole correction) relaxed up to 6 Å on each side of the interface, and the same atoms of each slab alone, for up to three pairs of endings. The values are those of the pair with the highest work of separation less the cost of its two cuts, which is the potential's less what the bare slabs gain in DFT. Band edges are those of the unstrained bulk crystals in HSE06, plus any spin–orbit shift from r²SCAN in VASP, lined up by the atoms' potentials in each slab's middle, and followed to the interface along any field there.", "check_against_measurements": {"summary": "The valence offsets were compared with published measurements on 103 pairs, whatever face was measured, and the conduction offsets on 40, many of them derived from measured gaps. They were 0.91 and 0.93 eV off (root mean square). Half of the valence offsets were within 0.38 eV, but 19 missed by over 1 eV, and the worst by 3.9 eV. Sorted afterwards, those with a face that is said to be made neutral by a partly filled plane, or with a warning of a field, did no better than predicting no change, and those with a gap of over 6 eV were about 1.2 eV off. The work and the dipole are unchecked. About a fifth of the library was added after this comparison: most of its magnets, ordered alloys and semimetals, every crystal of over 24 atoms, and those with Pr, Nd or a noble gas.", "properties": {"valence offset": {"bar": "missed, with a mean error in a change of 0.92 eV, against a bar of 0.35 and 1.76 for predicting no change", "least_change_taken_as_resolved": "0.95 eV"}, "conduction offset": {"bar": "missed, with a mean error in a change of 0.70 eV, against a bar of 0.35 and 1.42 for predicting no change", "least_change_taken_as_resolved": "0.95 eV"}}}, "warnings": ["ScAlN₂ is a small ordered cell, which stands for a crystal whose mixed atoms are usually disordered. Its gap and band edges may differ from a random one's by a few tenths of an eV.", "Nothing tests how far the two crystals would react in time, or whether this interface could be grown. Other faces, endings or oxygen contents can give very different values."], "substrate": {"formula": "ScAlN2", "space_group": "Pmc2_1", "lattice_lengths_A": [3.322, 5.916, 4.934], "face": "(110)", "cells_in_the_ending": 1, "outer_planes_before_relaxing": "ScAlN₂, ScAlN₂ at 1.0 Å, ScAlN₂ at 3.0 Å", "on_the_relaxed_bare_face": "each element's outermost atom lies at a depth of 0.0 Å for Sc, 0.1 Å for N and 0.5 Å for Al", "hse06_gap_eV": 4.21, "r2scan_rvv10_gap_without_spin_orbit_coupling_eV": 3.37, "spin_orbit_coupling_included": false, "bare_ionisation_energy_eV": 5.17, "bare_electron_affinity_eV": 0.96}, "film": {"formula": "HfSe2", "space_group": "P-3m1", "lattice_lengths_A": [3.755, 3.755, 6.19], "face": "(0001)", "cells_in_the_ending": 1, "outer_planes_before_relaxing": "Se, Hf at 1.6 Å", "on_the_relaxed_bare_face": "each element's outermost atom lies at a depth of 0.0 Å for Se and 1.5 Å for Hf", "note": "The lattice lengths are the unstrained crystal's, and the bare levels the strained film's.", "hse06_gap_eV": 1.0, "r2scan_rvv10_gap_without_spin_orbit_coupling_eV": 0.78, "spin_orbit_coupling_included": true, "bare_ionisation_energy_eV": 5.93, "bare_electron_affinity_eV": 4.93}, "fit": "8 cells of HfSe₂(0001) on 3 of ScAlN₂(110), with [1-100] along [1-10], in 100.4 Å² and 264 atoms; the film is strained by +4.3% and −1.5% in the plane and −1.0% along its normal", "values": {"valence_offset_eV": -0.17, "conduction_offset_eV": -3.38, "work_of_separation_J_per_m2": 0.53, "shortest_distance_across_A": 2.96, "interface_dipole_eV": 0.59, "alignment": "staggered (type II), with the lower conduction edge in HfSe₂ and the higher valence edge in ScAlN₂"}, "standard_errors": {}, "definitions": {"valence_offset_eV": "The film's valence edge less the substrate's.", "conduction_offset_eV": "The film's conduction edge less the substrate's.", "work_of_separation_J_per_m2": "The energy to part the interface into two relaxed slabs, with the film still strained.", "shortest_distance_across_A": "The shortest distance between an atom of the substrate and one of the film.", "interface_dipole_eV": "How far joining raises the film's levels against the substrate's, from where a common vacuum level puts them."}, "search": ["the learned potential PET-MAD, with D3's dispersion, relaxed 32 placings, and has a work of separation of 0.71 J/m² for this one", "ScAlN₂ ends, before relaxing and in one cell of its face, in ScAlN₂, ScAlN₂ at 1.0 Å, ScAlN₂ at 3.0 Å", "HfSe₂ ends, before relaxing and in one cell of its face, in Se, Hf at 1.6 Å", "ScAlN₂'s indices are on its ordered cell's axes, and its (110) is the (10-10) face of its parent wurtzite"], "other_endings": [], "bonding": "shortest distance across 2.96 Å (Se–Sc, the film's atom first); contacts within 1.17 times their covalent radii and 0.7 Å of both atoms' shortest: Se–Sc 5.0 per nm² at 2.96–3.21 Å", "structure": {"cell_A": [[0.0, 6.784, 0.0], [-14.802, 0.0, 0.0], [0.0, 0.0, 56.0]], "symbols": "N Sc Al N N Al Sc N N Sc Al N N Al Sc N N Sc Al N N Al Sc N N Sc Al N N Al Sc N N Sc Al N N Al Sc N N Sc Al N N Al Sc N N Sc Al N N Al Sc N N Sc Al N N Al Sc N N Sc Al N N Al Sc N N Sc Al N N Al Sc N N Sc Al N N Al Sc N N Sc Al N N Al Sc N N Sc Al N N Al Sc N N Sc Al N N Al Sc N N Sc Al N N Al Sc N N Sc Al N N Al Sc N N Sc Al N N Al Sc N N Sc Al N N Al Sc N N Sc Al N N Al Sc N N Sc Al N N Al Sc N N Sc Al N N Al Sc N Se Hf Se Se Hf Se Se Hf Se Se Hf Se Se Hf Se Se Hf Se Se Hf Se Se Hf Se Se Hf Se Se Hf Se Se Hf Se Se Hf Se Se Hf Se Se Hf Se Se Hf Se Se Hf Se Se Hf Se Se Hf Se Se Hf Se Se Hf Se Se Hf Se Se Hf Se Se Hf Se Se Hf Se Se Hf Se Se Hf Se Se Hf Se Se Hf Se Se Hf Se Se Hf Se Se Hf Se Se Hf Se", "substrate_atoms": 168, "positions_from_the_learned_potential_A": [[-5.37, 4.73, 6.9], [-7.35, 4.68, 6.74], [-7.2, 1.22, 7.22], [-5.46, 1.12, 6.86], [-7.93, 6.41, 7.67], [-9.83, 6.36, 7.71], [-4.94, 2.88, 7.73], [-7.7, 2.9, 7.83], [-5.26, 6.38, 9.67], [-7.41, 6.29, 9.7], [-7.3, 2.87, 9.75], [-5.43, 2.75, 9.76], [-7.9, 1.3, 10.56], [-9.79, 1.21, 10.63], [-4.94, 4.52, 10.67], [-7.71, 4.48, 10.72], [-5.24, 1.23, 12.54], [-7.4, 1.18, 12.56], [-7.31, 4.5, 12.6], [-5.43, 4.39, 12.66], [-7.9, 2.95, 13.47], [-9.78, 2.85, 13.53], [-4.94, 6.16, 13.58], [-7.71, 6.12, 13.6], [-5.24, 2.85, 15.43], [-7.4, 2.81, 15.46], [-7.31, 6.12, 15.5], [-5.43, 6.02, 15.56], [-7.9, 4.58, 16.37], [-9.78, 4.47, 16.43], [-4.94, 1.0, 16.47], [-7.71, 0.96, 16.5], [-5.24, 4.48, 18.33], [-7.4, 4.44, 18.35], [-7.31, 0.96, 18.4], [-5.43, 0.86, 18.46], [-7.9, 6.2, 19.26], [-9.78, 6.1, 19.32], [-4.94, 2.63, 19.37], [-7.71, 2.59, 19.39], [-5.25, 6.12, 21.2], [-7.41, 6.08, 21.26], [-7.32, 2.6, 21.29], [-5.43, 2.51, 21.36], [-7.91, 1.06, 22.16], [-9.78, 0.94, 22.19], [-4.93, 4.31, 22.24], [-7.73, 4.21, 22.23], [-5.27, 0.91, 24.09], [-7.43, 0.92, 24.19], [-7.37, 4.23, 24.17], [-5.48, 4.18, 24.24], [-7.95, 2.7, 25.02], [-9.69, 2.6, 24.72], [-4.91, 5.91, 25.24], [-7.87, 5.85, 24.93], [-0.44, 4.73, 6.9], [-2.42, 4.68, 6.74], [-2.27, 1.22, 7.22], [-0.53, 1.12, 6.86], [-3.0, 6.41, 7.67], [-4.9, 6.36, 7.71], [-0.01, 2.88, 7.73], [-2.77, 2.9, 7.83], [-0.33, 6.38, 9.67], [-2.48, 6.29, 9.7], [-2.37, 2.87, 9.75], [-0.5, 2.75, 9.76], [-2.96, 1.3, 10.56], [-4.86, 1.21, 10.63], [-0.01, 4.52, 10.67], [-2.78, 4.48, 10.72], [-0.31, 1.23, 12.54], [-2.47, 1.18, 12.56], [-2.38, 4.5, 12.6], [-0.5, 4.39, 12.66], [-2.96, 2.95, 13.47], [-4.84, 2.85, 13.53], [-0.0, 6.16, 13.58], [-2.77, 6.12, 13.6], [-0.31, 2.85, 15.43], [-2.47, 2.81, 15.46], [-2.38, 6.12, 15.5], [-0.5, 6.02, 15.56], [-2.96, 4.58, 16.37], [-4.84, 4.47, 16.43], [-0.0, 1.0, 16.47], [-2.77, 0.96, 16.5], [-0.31, 4.48, 18.33], [-2.47, 4.44, 18.35], [-2.38, 0.96, 18.4], [-0.5, 0.86, 18.46], [-2.96, 6.2, 19.26], [-4.84, 6.1, 19.32], [-0.0, 2.63, 19.37], [-2.77, 2.59, 19.39], [-0.31, 6.12, 21.2], [-2.48, 6.08, 21.26], [-2.38, 2.6, 21.3], [-0.49, 2.51, 21.36], [-2.97, 1.06, 22.16], [-4.84, 0.94, 22.19], [-0.02, 4.31, 22.26], [-2.78, 4.22, 22.24], [-0.33, 0.91, 24.08], [-2.5, 0.92, 24.2], [-2.44, 4.23, 24.19], [-0.55, 4.18, 24.28], [-3.02, 2.69, 25.03], [-4.77, 2.58, 24.72], [-14.76, 5.92, 25.25], [-2.96, 5.85, 24.94], [-10.3, 4.73, 6.9], [-12.29, 4.68, 6.74], [-12.13, 1.22, 7.22], [-10.4, 1.12, 6.86], [-12.87, 6.41, 7.67], [-14.77, 6.36, 7.71], [-9.88, 2.88, 7.73], [-12.64, 2.9, 7.83], [-10.19, 6.38, 9.67], [-12.35, 6.29, 9.7], [-12.24, 2.87, 9.75], [-10.37, 2.75, 9.76], [-12.83, 1.3, 10.56], [-14.72, 1.21, 10.63], [-9.88, 4.52, 10.67], [-12.64, 4.48, 10.72], [-10.18, 1.23, 12.54], [-12.34, 1.18, 12.56], [-12.24, 4.5, 12.6], [-10.36, 4.39, 12.66], [-12.83, 2.95, 13.47], [-14.71, 2.85, 13.53], [-9.87, 6.16, 13.58], [-12.64, 6.12, 13.6], [-10.18, 2.85, 15.43], [-12.34, 2.81, 15.46], [-12.24, 6.12, 15.5], [-10.36, 6.02, 15.56], [-12.83, 4.58, 16.37], [-14.71, 4.47, 16.43], [-9.87, 1.0, 16.47], [-12.64, 0.96, 16.5], [-10.18, 4.48, 18.33], [-12.34, 4.44, 18.35], [-12.24, 0.96, 18.4], [-10.36, 0.86, 18.46], [-12.83, 6.2, 19.26], [-14.71, 6.1, 19.32], [-9.87, 2.63, 19.37], [-12.64, 2.59, 19.39], [-10.18, 6.12, 21.2], [-12.35, 6.08, 21.26], [-12.26, 2.6, 21.3], [-10.37, 2.51, 21.36], [-12.83, 1.06, 22.16], [-14.7, 0.94, 22.19], [-9.88, 4.31, 22.23], [-12.67, 4.21, 22.23], [-10.18, 0.92, 24.1], [-12.34, 0.92, 24.2], [-12.31, 4.23, 24.18], [-10.42, 4.19, 24.24], [-12.89, 2.69, 25.02], [-14.64, 2.57, 24.73], [-9.82, 5.9, 25.24], [-12.81, 5.85, 24.92], [-2.38, 1.9, 49.26], [-0.54, 3.07, 47.73], [-0.53, 0.83, 46.2], [-2.38, 1.97, 43.12], [-0.53, 3.12, 41.59], [-0.53, 0.88, 40.06], [-2.38, 1.97, 36.99], [-0.53, 3.12, 35.46], [-0.53, 0.88, 33.93], [-2.37, 1.99, 30.81], [-0.55, 3.21, 29.32], [-0.52, 0.92, 27.72], [-6.08, 1.9, 49.26], [-4.24, 3.07, 47.73], [-4.23, 0.83, 46.2], [-6.08, 1.97, 43.12], [-4.23, 3.12, 41.59], [-4.23, 0.88, 40.06], [-6.08, 1.97, 36.99], [-4.23, 3.12, 35.46], [-4.23, 0.88, 33.93], [-6.08, 2.05, 30.83], [-4.2, 3.19, 29.32], [-4.25, 0.92, 27.76], [-4.23, 5.3, 49.26], [-2.39, 6.46, 47.73], [-2.38, 4.22, 46.2], [-4.23, 5.36, 43.12], [-2.38, 6.52, 41.59], [-2.38, 4.28, 40.06], [-4.23, 5.36, 36.99], [-2.38, 6.52, 35.46], [-2.38, 4.28, 33.93], [-4.23, 5.4, 30.85], [-2.39, 6.52, 29.32], [-2.38, 4.32, 27.77], [-9.78, 1.9, 49.26], [-7.94, 3.07, 47.73], [-7.93, 0.83, 46.2], [-9.78, 1.97, 43.12], [-7.93, 3.12, 41.59], [-7.93, 0.88, 40.06], [-9.78, 1.97, 36.99], [-7.93, 3.12, 35.46], [-7.93, 0.88, 33.93], [-9.78, 2.08, 30.82], [-7.91, 3.18, 29.29], [-7.93, 0.93, 27.79], [-7.93, 5.3, 49.26], [-6.09, 6.46, 47.73], [-6.08, 4.22, 46.2], [-7.93, 5.36, 43.12], [-6.08, 6.52, 41.59], [-6.08, 4.28, 40.06], [-7.93, 5.36, 36.99], [-6.08, 6.52, 35.46], [-6.08, 4.28, 33.93], [-7.94, 5.39, 30.85], [-6.11, 6.58, 29.37], [-6.07, 4.35, 27.75], [-13.48, 1.9, 49.26], [-11.64, 3.07, 47.73], [-11.63, 0.83, 46.2], [-13.48, 1.97, 43.12], [-11.63, 3.12, 41.59], [-11.63, 0.88, 40.06], [-13.48, 1.97, 36.99], [-11.63, 3.12, 35.46], [-11.63, 0.88, 33.93], [-13.49, 2.02, 30.82], [-11.67, 3.18, 29.3], [-11.61, 0.93, 27.75], [-11.63, 5.3, 49.26], [-9.79, 6.46, 47.73], [-9.78, 4.22, 46.2], [-11.63, 5.36, 43.12], [-9.78, 6.52, 41.59], [-9.78, 4.28, 40.06], [-11.63, 5.36, 36.99], [-9.78, 6.52, 35.46], [-9.78, 4.28, 33.93], [-11.63, 5.41, 30.84], [-9.77, 6.62, 29.37], [-9.79, 4.35, 27.76], [-0.53, 5.3, 49.26], [-13.49, 6.46, 47.73], [-13.48, 4.22, 46.2], [-0.53, 5.36, 43.12], [-13.48, 6.52, 41.59], [-13.48, 4.28, 40.06], [-0.53, 5.36, 36.99], [-13.48, 6.52, 35.46], [-13.48, 4.28, 33.93], [-0.53, 5.42, 30.84], [-13.46, 6.56, 29.33], [-13.49, 4.34, 27.77]], "relaxed_positions_A": [[-5.37, 4.73, 6.9], [-7.35, 4.68, 6.74], [-7.2, 1.22, 7.22], [-5.46, 1.12, 6.86], [-7.93, 6.41, 7.67], [-9.83, 6.36, 7.71], [-4.94, 2.88, 7.73], [-7.7, 2.9, 7.83], [-5.26, 6.38, 9.67], [-7.41, 6.29, 9.7], [-7.3, 2.87, 9.75], [-5.43, 2.75, 9.76], [-7.9, 1.3, 10.56], [-9.79, 1.21, 10.63], [-4.94, 4.52, 10.67], [-7.71, 4.48, 10.72], [-5.24, 1.23, 12.54], [-7.4, 1.18, 12.56], [-7.31, 4.5, 12.6], [-5.43, 4.39, 12.66], [-7.9, 2.95, 13.47], [-9.78, 2.85, 13.53], [-4.94, 6.16, 13.58], [-7.71, 6.12, 13.6], [-5.24, 2.85, 15.43], [-7.4, 2.81, 15.46], [-7.31, 6.12, 15.5], [-5.43, 6.02, 15.56], [-7.9, 4.58, 16.37], [-9.78, 4.47, 16.43], [-4.94, 1.0, 16.47], [-7.71, 0.96, 16.5], [-5.24, 4.48, 18.33], [-7.4, 4.44, 18.35], [-7.31, 0.96, 18.4], [-5.43, 0.86, 18.46], [-7.9, 6.2, 19.26], [-9.78, 6.1, 19.32], [-4.94, 2.63, 19.37], [-7.71, 2.59, 19.39], [-5.25, 6.11, 21.21], [-7.41, 6.07, 21.26], [-7.31, 2.59, 21.29], [-5.42, 2.51, 21.37], [-7.9, 1.05, 22.16], [-9.77, 0.93, 22.18], [-4.94, 4.3, 22.25], [-7.73, 4.21, 22.25], [-5.26, 0.9, 24.1], [-7.43, 0.91, 24.18], [-7.36, 4.22, 24.19], [-5.47, 4.18, 24.26], [-7.94, 2.68, 25.04], [-9.69, 2.58, 24.72], [-4.91, 5.92, 25.24], [-7.86, 5.84, 24.97], [-0.44, 4.73, 6.9], [-2.42, 4.68, 6.74], [-2.27, 1.22, 7.22], [-0.53, 1.12, 6.86], [-3.0, 6.41, 7.67], [-4.9, 6.36, 7.71], [-0.01, 2.88, 7.73], [-2.77, 2.9, 7.83], [-0.33, 6.38, 9.67], [-2.48, 6.29, 9.7], [-2.37, 2.87, 9.75], [-0.5, 2.75, 9.76], [-2.96, 1.3, 10.56], [-4.86, 1.21, 10.63], [-0.01, 4.52, 10.67], [-2.78, 4.48, 10.72], [-0.31, 1.23, 12.54], [-2.47, 1.18, 12.56], [-2.38, 4.5, 12.6], [-0.5, 4.39, 12.66], [-2.96, 2.95, 13.47], [-4.84, 2.85, 13.53], [-0.0, 6.16, 13.58], [-2.77, 6.12, 13.6], [-0.31, 2.85, 15.43], [-2.47, 2.81, 15.46], [-2.38, 6.12, 15.5], [-0.5, 6.02, 15.56], [-2.96, 4.58, 16.37], [-4.84, 4.47, 16.43], [-0.0, 1.0, 16.47], [-2.77, 0.96, 16.5], [-0.31, 4.48, 18.33], [-2.47, 4.44, 18.35], [-2.38, 0.96, 18.4], [-0.5, 0.86, 18.46], [-2.96, 6.2, 19.26], [-4.84, 6.1, 19.32], [-0.0, 2.63, 19.37], [-2.77, 2.59, 19.39], [-0.32, 6.11, 21.21], [-2.48, 6.07, 21.26], [-2.38, 2.59, 21.3], [-0.49, 2.51, 21.37], [-2.97, 1.05, 22.17], [-4.84, 0.93, 22.18], [-0.02, 4.3, 22.26], [-2.79, 4.21, 22.25], [-0.32, 0.89, 24.08], [-2.49, 0.9, 24.19], [-2.43, 4.23, 24.19], [-0.54, 4.18, 24.29], [-3.01, 2.68, 25.04], [-4.76, 2.57, 24.72], [-14.75, 5.93, 25.25], [-2.94, 5.84, 24.97], [-10.3, 4.73, 6.9], [-12.29, 4.68, 6.74], [-12.13, 1.22, 7.22], [-10.4, 1.12, 6.86], [-12.87, 6.41, 7.67], [-14.77, 6.36, 7.71], [-9.88, 2.88, 7.73], [-12.64, 2.9, 7.83], [-10.19, 6.38, 9.67], [-12.35, 6.29, 9.7], [-12.24, 2.87, 9.75], [-10.37, 2.75, 9.76], [-12.83, 1.3, 10.56], [-14.72, 1.21, 10.63], [-9.88, 4.52, 10.67], [-12.64, 4.48, 10.72], [-10.18, 1.23, 12.54], [-12.34, 1.18, 12.56], [-12.24, 4.5, 12.6], [-10.36, 4.39, 12.66], [-12.83, 2.95, 13.47], [-14.71, 2.85, 13.53], [-9.87, 6.16, 13.58], [-12.64, 6.12, 13.6], [-10.18, 2.85, 15.43], [-12.34, 2.81, 15.46], [-12.24, 6.12, 15.5], [-10.36, 6.02, 15.56], [-12.83, 4.58, 16.37], [-14.71, 4.47, 16.43], [-9.87, 1.0, 16.47], [-12.64, 0.96, 16.5], [-10.18, 4.48, 18.33], [-12.34, 4.44, 18.35], [-12.24, 0.96, 18.4], [-10.36, 0.86, 18.46], [-12.83, 6.2, 19.26], [-14.71, 6.1, 19.32], [-9.87, 2.63, 19.37], [-12.64, 2.59, 19.39], [-10.19, 6.11, 21.21], [-12.35, 6.07, 21.26], [-12.25, 2.59, 21.29], [-10.36, 2.51, 21.36], [-12.83, 1.05, 22.16], [-14.7, 0.93, 22.18], [-9.88, 4.3, 22.24], [-12.67, 4.21, 22.25], [-10.18, 0.9, 24.1], [-12.35, 0.91, 24.18], [-12.3, 4.22, 24.18], [-10.41, 4.18, 24.25], [-12.88, 2.68, 25.03], [-14.63, 2.56, 24.73], [-9.83, 5.9, 25.23], [-12.78, 5.84, 24.96], [-2.38, 1.88, 49.26], [-0.54, 3.04, 47.73], [-0.53, 0.8, 46.2], [-2.38, 1.94, 43.11], [-0.53, 3.1, 41.58], [-0.53, 0.86, 40.05], [-2.38, 1.94, 36.98], [-0.53, 3.1, 35.45], [-0.53, 0.86, 33.92], [-2.37, 2.0, 30.81], [-0.54, 3.23, 29.29], [-0.53, 0.93, 27.71], [-6.08, 1.88, 49.26], [-4.24, 3.04, 47.73], [-4.23, 0.8, 46.2], [-6.08, 1.94, 43.11], [-4.23, 3.1, 41.58], [-4.23, 0.86, 40.05], [-6.08, 1.94, 36.98], [-4.23, 3.1, 35.45], [-4.23, 0.86, 33.92], [-6.07, 2.06, 30.84], [-4.2, 3.21, 29.31], [-4.25, 0.93, 27.76], [-4.23, 5.27, 49.26], [-2.39, 6.44, 47.73], [-2.38, 4.19, 46.2], [-4.23, 5.34, 43.11], [-2.38, 6.49, 41.58], [-2.38, 4.25, 40.05], [-4.23, 5.34, 36.98], [-2.38, 6.49, 35.45], [-2.38, 4.25, 33.92], [-4.23, 5.41, 30.85], [-2.39, 6.54, 29.29], [-2.39, 4.33, 27.75], [-9.78, 1.88, 49.26], [-7.94, 3.04, 47.73], [-7.93, 0.8, 46.2], [-9.78, 1.94, 43.11], [-7.93, 3.1, 41.58], [-7.93, 0.86, 40.05], [-9.78, 1.94, 36.98], [-7.93, 3.1, 35.45], [-7.93, 0.86, 33.92], [-9.79, 2.09, 30.84], [-7.92, 3.19, 29.29], [-7.93, 0.94, 27.8], [-7.93, 5.27, 49.26], [-6.09, 6.44, 47.73], [-6.08, 4.19, 46.2], [-7.93, 5.34, 43.11], [-6.08, 6.49, 41.58], [-6.08, 4.25, 40.05], [-7.93, 5.34, 36.98], [-6.08, 6.49, 35.45], [-6.08, 4.25, 33.92], [-7.94, 5.4, 30.86], [-6.1, 6.59, 29.36], [-6.08, 4.37, 27.75], [-13.48, 1.88, 49.26], [-11.64, 3.04, 47.73], [-11.63, 0.8, 46.2], [-13.48, 1.94, 43.11], [-11.63, 3.1, 41.58], [-11.63, 0.86, 40.05], [-13.48, 1.94, 36.98], [-11.63, 3.1, 35.45], [-11.63, 0.86, 33.92], [-13.5, 2.03, 30.81], [-11.67, 3.21, 29.29], [-11.61, 0.96, 27.76], [-11.63, 5.27, 49.26], [-9.79, 6.44, 47.73], [-9.78, 4.19, 46.2], [-11.63, 5.34, 43.11], [-9.78, 6.49, 41.58], [-9.78, 4.25, 40.05], [-11.63, 5.34, 36.98], [-9.78, 6.49, 35.45], [-9.78, 4.25, 33.92], [-11.64, 5.42, 30.85], [-9.77, 6.63, 29.37], [-9.78, 4.39, 27.77], [-0.53, 5.27, 49.26], [-13.49, 6.44, 47.73], [-13.48, 4.19, 46.2], [-0.53, 5.34, 43.11], [-13.48, 6.49, 41.58], [-13.48, 4.25, 40.05], [-0.53, 5.34, 36.98], [-13.48, 6.49, 35.45], [-13.48, 4.25, 33.92], [-0.53, 5.43, 30.83], [-13.46, 6.58, 29.3], [-13.48, 4.35, 27.75]], "largest_force_eV_per_A": 0.01}, "run_times": ["structure search with the learned potential PET-MAD and D3 (264 atoms): 599 s on 16 vCPUs (AMD EPYC).", "r²SCAN+rVV10 potentials and edges of a bulk crystal in our DFT code, 2 runs (3 to 8 atoms): 3 to 4 s each on 16 vCPUs (AMD EPYC).", "HSE06 band edges of a bulk crystal in our DFT code, 2 runs (3 to 8 atoms): 5 to 6 s each on 16 vCPUs (AMD EPYC).", "r²SCAN+rVV10 relaxation of a slab in our DFT code (264 atoms): 1,702 s on 60 vCPUs (Intel Xeon).", "r²SCAN+rVV10 single point of a slab in our DFT code (264 atoms): 592 s on 60 vCPUs (AMD EPYC).", "r²SCAN+rVV10 relaxation of a slab in our DFT code, 2 runs (96 to 168 atoms): 127 to 400 s each on 16 vCPUs (AMD EPYC, Intel Xeon).", "r²SCAN+rVV10 single point of a slab in our DFT code, 2 runs (96 to 168 atoms): 56 to 434 s each on 16 vCPUs (AMD EPYC).", "r²SCAN+rVV10 relaxation of a slab in our DFT code, with no result as it stopped with an error, 2 runs: 1,107 to 1,552 s each on 16 vCPUs (AMD EPYC, Intel Xeon).", "r²SCAN+rVV10 single point of a slab in our DFT code, with no result as it stopped with an error, 2 runs: 1,273 to 1,399 s each on 16 vCPUs (Intel Xeon)."]}